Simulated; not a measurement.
{"material": "amorphous Ge₂₇Si₁₇As₁₃Te₄₃", "family": "chalcogenide glasses", "design": {"Ge": 27, "As": 13, "Sb": 0, "Si": 17, "Ga": 0, "chalcogens": {"Te": 100}}, "nominal_atomic_percent": {"Ge": 27, "Si": 17, "As": 13, "Te": 43.0}, "method": "One small cell of this glass, which a learned potential quenched from the melt. r²SCAN-D3 in the DFT code relaxed the atoms without spin, in a cell whose volume the potential had set, and HSE06 was run on the result. A gap lies between a cell's highest filled and lowest empty levels at Γ. The gap without tail states leaves about four orbitals per hundred atoms out of each band. The formation energy is from the elements' crystals, with no correction. The quench is many orders of magnitude faster than any real melt's, and the glass has no hydrogen or pores, so a deposited film may be denser or lighter. This composition may crystallise or unmix when it is really melted. In tests r²SCAN-D3 lowered the potential's resting cells by 20 to 75 meV/atom, so the potential's structures are approximate.", "check_against_measurements": "None of these values has been checked against measurements.", "atoms_in_the_cell": {"As": 10, "Ge": 22, "Si": 14, "Te": 35}, "shows_crystalline_order": false, "formation_energy_ev_per_atom": 0.062, "r2scan_gap_ev": 0.391, "r2scan_gap_without_tail_states_ev": 1.108, "hse06_gap_ev": 0.514, "hse06_gap_without_tail_states_ev": 1.412, "relaxation": {"converged": true, "steps": 9, "energy_change_ev": -1.474, "largest_force_left_ev_per_angstrom": 0.036}, "structure_from_the_learned_potential": {"cubic_cell_side_angstrom": 13.593, "positions_angstrom": {"As": [[10.203, 7.121, 9.453], [1.662, 10.058, 7.273], [0.486, 6.935, 9.227], [11.864, 9.783, 6.659], [12.0, 6.869, 13.167], [7.381, 9.91, 4.995], [4.441, 11.882, 6.999], [6.476, 12.569, 11.91], [2.868, 1.977, 3.334], [4.379, 2.54, 5.241]], "Ge": [[7.907, 0.259, 13.54], [9.904, 3.154, 11.724], [11.617, 8.896, 4.323], [4.977, 8.496, 12.096], [7.39, 8.301, 11.177], [9.881, 0.338, 2.743], [4.746, 6.794, 5.987], [4.951, 10.074, 8.635], [7.22, 9.143, 8.843], [1.316, 10.512, 9.692], [10.542, 8.502, 0.758], [9.26, 8.119, 4.256], [13.587, 8.766, 10.787], [3.565, 8.596, 1.844], [6.958, 8.04, 6.599], [3.103, 6.779, 12.601], [10.063, 1.912, 6.207], [1.104, 1.554, 12.455], [0.805, 7.835, 12.911], [1.557, 4.166, 3.27], [5.434, 4.115, 10.273], [6.475, 13.255, 6.698]], "Si": [[12.493, 2.476, 1.337], [0.036, 8.282, 7.281], [8.226, 11.695, 6.357], [1.041, 1.106, 4.622], [5.159, 0.974, 11.883], [12.064, 5.665, 9.18], [0.079, 6.393, 5.877], [5.977, 0.792, 4.643], [6.902, 0.985, 8.639], [11.311, 8.19, 11.274], [13.336, 13.381, 7.857], [5.101, 10.778, 5.017], [8.019, 13.201, 10.224], [13.546, 11.477, 6.445]], "Te": [[3.713, 10.687, 10.896], [11.644, 10.396, 2.198], [8.462, 5.909, 11.02], [12.665, 2.64, 3.921], [1.389, 9.755, 0.956], [3.324, 0.423, 13.499], [4.886, 12.565, 3.209], [2.261, 5.188, 6.0], [5.581, 9.77, 0.724], [4.484, 1.504, 9.456], [0.32, 12.809, 10.243], [8.501, 11.922, 1.669], [10.245, 12.697, 5.219], [12.399, 3.786, 10.807], [0.605, 12.262, 4.118], [9.524, 9.822, 12.185], [8.069, 3.044, 7.886], [10.263, 3.49, 0.814], [5.658, 4.578, 4.254], [3.914, 7.649, 8.47], [13.045, 6.86, 3.508], [6.401, 3.04, 12.607], [8.8, 6.316, 6.059], [8.968, 11.173, 8.81], [12.032, 4.683, 6.858], [7.818, 2.033, 3.471], [8.648, 7.177, 1.93], [12.955, 0.195, 0.472], [2.919, 4.659, 11.116], [9.986, 0.269, 11.725], [3.74, 6.015, 1.444], [11.152, 0.876, 8.405], [1.436, 1.464, 7.086], [3.521, 8.83, 4.492], [0.772, 3.909, 0.458]]}}, "structure_relaxed_by_dft": {"cubic_cell_side_angstrom": 13.593, "positions_angstrom": {"As": [[10.119, 7.141, 9.507], [1.648, 9.913, 7.242], [0.359, 6.901, 9.131], [11.755, 9.845, 6.5], [11.874, 6.779, 13.156], [7.486, 9.89, 5.241], [4.465, 11.725, 6.916], [6.432, 12.481, 11.764], [2.945, 2.185, 3.299], [4.328, 2.508, 5.339]], "Ge": [[7.737, 0.147, 0.007], [9.708, 3.232, 11.786], [11.564, 9.05, 4.177], [4.654, 8.343, 11.892], [7.341, 8.608, 11.467], [9.722, 0.124, 2.65], [4.671, 6.752, 6.165], [5.09, 9.985, 8.614], [7.387, 9.18, 8.99], [1.311, 10.407, 9.618], [10.632, 8.627, 0.691], [9.206, 8.344, 4.084], [0.052, 8.663, 10.771], [3.564, 8.467, 1.828], [7.07, 7.907, 6.766], [2.858, 6.592, 12.665], [10.036, 1.982, 6.08], [1.239, 1.7, 12.36], [0.634, 7.72, 12.949], [1.699, 4.452, 3.151], [5.411, 4.212, 10.257], [6.454, 13.217, 6.714]], "Si": [[12.521, 2.325, 1.361], [13.468, 8.294, 7.245], [8.33, 11.81, 6.373], [1.136, 1.171, 4.527], [5.209, 0.93, 11.836], [11.954, 5.617, 9.27], [13.566, 6.388, 5.885], [5.964, 0.821, 4.687], [6.966, 1.039, 8.579], [11.347, 8.211, 11.256], [13.299, 13.363, 7.751], [5.218, 10.747, 4.894], [7.996, 13.255, 10.206], [13.584, 11.435, 6.373]], "Te": [[3.699, 10.75, 10.755], [11.714, 10.623, 2.088], [8.461, 6.186, 11.322], [12.601, 2.487, 3.945], [1.21, 9.529, 1.15], [3.336, 0.308, 13.327], [4.92, 12.597, 3.22], [2.223, 5.306, 6.037], [5.482, 9.584, 0.558], [4.594, 1.632, 9.408], [0.131, 12.649, 10.131], [8.351, 11.643, 1.617], [10.282, 12.793, 5.166], [12.343, 3.998, 11.102], [0.734, 12.245, 4.065], [9.878, 10.085, 12.19], [8.188, 3.078, 7.984], [10.212, 3.228, 0.906], [5.826, 4.629, 4.903], [4.098, 7.515, 8.763], [12.832, 6.838, 3.532], [6.408, 3.055, 12.536], [9.207, 6.567, 5.941], [9.136, 11.281, 8.809], [12.157, 4.511, 7.0], [7.803, 1.92, 3.41], [8.548, 7.443, 1.799], [13.203, 0.128, 0.424], [2.745, 4.603, 11.012], [9.868, 0.401, 11.773], [3.789, 5.853, 1.506], [11.235, 1.076, 8.342], [1.56, 1.323, 7.004], [3.551, 8.86, 4.436], [0.775, 3.825, 0.529]]}}, "run_times": ["a learned potential's quench at 0.5 K/ps in LAMMPS, 4 melts to a run, 4 runs (400 atoms): 4,410 to 7,422 s each on 4 vCPUs (AMD EPYC, Intel Xeon).", "a learned potential's quench of 6 small cells in LAMMPS (81 atoms): 242 s on 4 vCPUs (AMD EPYC).", "r²SCAN-D3 relaxation, 6 runs (77 to 81 atoms): 71 to 289 s each on 16 vCPUs (AMD EPYC, Intel Xeon).", "r²SCAN-D3 single point, 6 runs (77 to 81 atoms): 9 to 25 s each on 16 vCPUs (AMD EPYC, Intel Xeon).", "HSE06 single point, 6 runs (77 to 81 atoms): 24 to 39 s each on 16 vCPUs (AMD EPYC, Intel Xeon)."]}